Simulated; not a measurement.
{"property": "binding of a point defect to a dislocation", "host": "Al", "host_structure": "fcc", "dislocation": "1/2⟨110⟩ edge dislocation", "burgers_vector": "1/2⟨110⟩, 2.84 Å long", "line": "⟨112⟩", "glide_plane": "{111}", "defect": "interstitial F", "series": ["Interstitials at the 1/2⟨110⟩ edge dislocation in Al, by defect", "Interstitial F at the dislocations of Al, by dislocation", "Interstitial F at the 1/2⟨110⟩ edge dislocation in fcc elements, by host"], "definition": "The defect's energy in the perfect crystal less that at its best place found at the core, each over the same cell without it, so that a positive value means attraction. The defect is defined by the atoms added and removed, and may take any shape.", "cell": "A periodic cell of 744 atoms, 9.8 Å long along the line, has two straight dislocations of opposite sign. Each lies 25 Å from the nearest other, and the cell was strained to cancel its mean normal stresses across the line, which leaves shear stresses of up to 0.4 GPa. Like dislocations repeat every 44 Å on a glide plane, which makes a split or spread core narrower than a lone one. One dislocation takes the defect.", "method": "Plane-wave PAW DFT in our DFT code, at 0 K, with no vibrations or spin–orbit coupling. Every run has a cutoff of 330 eV (the middle of its fade, and below the program's default for many elements) and Gaussian smearing of 0.25 eV. PBEsol relaxed the structures, at its own lattice. The values in r²SCAN and RPBE are single points on those, scaled to each one's own volume. Each supercell's energy follows our DFT code's search for lower electronic states, magnetic ones included. The reference is a perfect supercell of 288 atoms with the same length along the line. Forces are under 0.02 eV/Å, with the atoms over 11 Å across the line from the defect held, on a 1×1×2 k-mesh that is shifted by a quarter step. Half-shifted meshes of 2×2×7 and 3×3×7 in the two cells, run from the same moments with no new search, change PBEsol's binding by -0.07 eV, which is added to each method's value. They also decide between places within 0.08 eV.", "search": "At the core the learned potential PET-MAD made 72 relaxations, from unlike hollows and other places and from random leaps. DFT relaxed 4 structures: the lowest of those. The perfect crystal was searched likewise, with 1 in DFT.", "known_errors": "This kind of calculation narrowly missed its check against measurements. r²SCAN gave 9 of 13 bindings within a factor of 1.5 (median error 18%), while H in Al, N in Fe, O in Ta and Ag in Al were 36 to 70% too weak. Differences between like cases had 13 of 16 signs right, but a median error of 53%, where 50% was allowed. That covers only the hosts Al, Fe, Ni, Cu, Ag, Ta and W. In a test with embedded-atom potentials, this cell bound a vacancy 16% more strongly in Al and 26% more strongly in Cu than a cell over twice as wide. In 5 DFT repeats, a line at least half as long again changed the binding by 0.015 eV (3%) on average. In 11 random cases, a search twice as wide and from another seed changed none by over 0.03 eV (3%). On nine bindings in Al, Cu, Mo and W, eight of them in smaller cells, r²SCAN in VASP differed by 0.012 eV (2%) on average, and by at most 0.035 eV (9%). On 27 in Al, Nb and Ta it differed by 0.029 eV (4%) on average, and most for Fe, whose moments differed too: by 0.12 eV (14%) in Ta, and by 0.23 eV in Nb, where our DFT code found no binding. In 58 tests of r²SCAN, PBEsol and RPBE on small cells, these settings gave forces within 0.5% of those at 600 eV with the default cores.", "binding_energy_eV": {"PBEsol": 0.57, "r²SCAN": 0.77, "RPBE": 0.67}, "agreement": "All find attraction. They span 0.20 eV, or 30% of their mean size.", "by_place": {"about": "PBEsol's binding at each unlike place that it relaxed, on the relaxations' mesh, plus the finer meshes' change of the best place's binding. So the other rows can be 0.1 eV off.", "columns": ["x from the core's middle (Å)", "y", "the clean site's volume (% over the crystal's)", "nearest atoms", "binding (eV)"], "rows": [[0.6, 0.8, 4.2, "2 Al at 1.84–1.93 Å", 0.57], [0.7, 1.7, 5.2, "2 Al at 1.93–1.94 Å", 0.54], [2.4, 1.7, 5.7, "3 Al at 1.95–2.07 Å", 0.47]]}, "structures_in_PBEsol": {"about": "Of the main states. Atoms are given in Å from the guest, with z along the line, and at the core y normal to {111}. The crystal's nearest neighbours are 2.84 Å apart. An interstitial's clean site is the six nearest atoms of the clean cell. A Löwdin charge depends on its basis, and suits only a comparison of the two places.", "clean_core": {"atoms_unlike_the_crystal's_by_common_neighbour_analysis_in_4.92_ang_of_line": {"hcp": 7, "other": 8}}, "at_the_core": {"ang_from_the_core's_middle": 1.0, "side": "on the glide plane", "clean_site's_Voronoi_volume_percent_over_the_crystal's": 4.2, "nearest_atoms": "2 Al at 1.84–1.93 Å", "host_atoms_that_moved_over_0.3_bonds": 0, "Lowdin_charge_e": -0.42, "moment_added_to_the_cell_muB": 0.0, "atoms": ["F 0.00 0.00 0.00", "Al 0.02 0.58 1.75", "Al -0.02 -1.93 -0.07", "Al -2.08 0.48 -1.58", "Al 2.12 0.48 -1.59", "Al 0.04 2.72 -0.77", "Al 2.64 -1.89 -0.03", "Al -2.68 -1.90 -0.05", "Al 1.31 -1.91 2.39", "Al -1.36 -1.89 2.39", "Al 1.30 -1.92 -2.53", "Al -1.33 -1.92 -2.54", "Al -3.29 0.54 1.03", "Al 3.38 0.55 0.97", "Al -1.60 2.75 1.76", "Al 0.04 0.49 -3.60", "Al 1.67 2.75 1.72", "Al 1.96 0.49 3.59", "Al -1.80 0.49 3.72", "Al -3.10 2.82 -0.70"]}, "in_the_perfect_crystal": {"nearest_atoms": "4 Al at 2.02–2.03 Å", "host_atoms_that_moved_over_0.3_bonds": 0, "Lowdin_charge_e": -0.38, "moment_added_to_the_cell_muB": 0.0, "atoms": ["F 0.00 0.00 0.00", "Al 0.01 2.02 0.00", "Al -1.64 -0.69 -0.95", "Al 0.02 -0.68 1.90", "Al 1.66 -0.68 -0.94", "Al 0.00 -0.60 -3.25", "Al -2.83 1.73 -0.02", "Al -1.40 1.74 2.46", "Al -2.83 -0.60 1.63", "Al -1.42 1.73 -2.45", "Al 1.42 1.73 2.46", "Al 1.44 1.74 -2.45", "Al 0.01 -2.90 -1.64", "Al -1.42 -2.90 0.82", "Al 2.85 -0.59 1.63", "Al 2.85 1.74 -0.01", "Al 1.44 -2.90 0.82"]}}, "run_times": ["PBEsol relaxation of the host alone in the dipole's cell, with a search for lower electronic states, in our DFT code (744 atoms): 41 s on one H100.", "a search of a defect's sites and shapes, with the learned potential PET-MAD, 2 runs (288 to 744 atoms): 311 to 538 s each on 16 vCPUs (AMD EPYC).", "PBEsol relaxation of the defect in the dipole's cell, with a search for lower electronic states, in our DFT code, 4 runs (745 atoms): 43 to 54 s each on one H200.", "PBEsol single point of the host alone in the dipole's cell, on a finer mesh, in our DFT code (744 atoms): 31 s on one H100.", "PBEsol single point of the defect in the dipole's cell, on a finer mesh, in our DFT code, 2 runs (745 atoms): 32 to 34 s each on one H200.", "r²SCAN single point of the defect in the dipole's cell, with a search for lower electronic states, in our DFT code (745 atoms): 49 s on one H200.", "r²SCAN single point of the host alone in the dipole's cell, with a search for lower electronic states, in our DFT code (744 atoms): 47 s on one H100.", "RPBE single point of the defect in the dipole's cell, with a search for lower electronic states, in our DFT code (745 atoms): 35 s on one H100.", "RPBE single point of the host alone in the dipole's cell, with a search for lower electronic states, in our DFT code (744 atoms): 30 s on one H200.", "PBEsol relaxation of the host alone in the perfect supercell, with a search for lower electronic states, in our DFT code (288 atoms): 209 s on 8 vCPUs (AMD EPYC).", "PBEsol relaxation of the defect in the perfect supercell, with a search for lower electronic states, in our DFT code (289 atoms): 283 s on 8 vCPUs (AMD EPYC).", "PBEsol single point of the host alone in the perfect supercell, on a finer mesh, in our DFT code (288 atoms): 161 s on 32 vCPUs (AMD EPYC).", "PBEsol single point of the defect in the perfect supercell, on a finer mesh, in our DFT code (289 atoms): 131 s on 32 vCPUs (AMD EPYC).", "r²SCAN single point of the defect in the perfect supercell, with a search for lower electronic states, in our DFT code (289 atoms): 397 s on 8 vCPUs (AMD EPYC).", "r²SCAN single point of the host alone in the perfect supercell, with a search for lower electronic states, in our DFT code (288 atoms): 309 s on 8 vCPUs (AMD EPYC).", "RPBE single point of the defect in the perfect supercell, with a search for lower electronic states, in our DFT code (289 atoms): 317 s on 8 vCPUs (AMD EPYC).", "RPBE single point of the host alone in the perfect supercell, with a search for lower electronic states, in our DFT code (288 atoms): 231 s on 8 vCPUs (AMD EPYC)."]}